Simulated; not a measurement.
{"series": "Ru in place of Ir at the dislocations of Ir", "what_changes": "the dislocation", "about": "These values are gathered from the members' own records, and the series may have further members that aren't given here. A pair of members is compared in the methods that have both. The methods disagree on it if two put it in opposite orders, each by more than any stated margin, and it's otherwise too close to tell if one is within that margin. Signs are counted likewise. A percentage is null where the mean size is within the margin. Agreement between methods doesn't show that they're right.", "quantities": [{"quantity": "the binding energy at the best place found, in eV (positive for attraction)", "methods_and_checks": ["Plane-wave PAW DFT, on periodic arrays of dislocations 1 to 4 nm apart. PBEsol relaxed the structures, or RPBE those of Fe, Co and Ni, and the other methods are single points. This kind of calculation narrowly missed its check against measurements. r²SCAN gave 9 of 13 bindings within a factor of 1.5 (median error 18%), while H in Al, N in Fe, O in Ta and Ag in Al were 36 to 70% too weak. Differences between like cases had 13 of 16 signs right, but a median error of 53%, where 50% was allowed. That covers only the hosts Al, Fe, Ni, Cu, Ag, Ta and W."], "members": [{"member": "1/2⟨110⟩ 60° dislocation", "PBEsol": 0.08, "r²SCAN": 0.08, "RPBE": 0.07}, {"member": "1/2⟨110⟩ edge dislocation", "PBEsol": 0.08, "r²SCAN": 0.08, "RPBE": 0.07}], "agreement": {"margin": 0.03, "all methods": {"on_each_member's_sign": {"agree": 2, "disagree": 0}, "on_each_pair's_order": {"agree": 0, "disagree": 0, "too_close_to_tell": 1}}, "r²SCAN against PBEsol": {"on_each_member's_sign": {"agree": 2, "disagree": 0}, "on_each_pair's_order": {"agree": 0, "disagree": 0, "too_close_to_tell": 1}, "mean_difference": 0.0, "mean_absolute_difference_as_percent_of_the_mean_size": 0.0, "mean_absolute_difference_in_changes_between_members_as_percent_of_their_mean_size": null}, "RPBE against PBEsol": {"on_each_member's_sign": {"agree": 2, "disagree": 0}, "on_each_pair's_order": {"agree": 0, "disagree": 0, "too_close_to_tell": 1}, "mean_difference": -0.01, "mean_absolute_difference_as_percent_of_the_mean_size": 12.5, "mean_absolute_difference_in_changes_between_members_as_percent_of_their_mean_size": null}}}]}